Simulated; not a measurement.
{"property": "how strain changes a point defect's energies", "host": "zircon-type HfSiO4", "formula": "HfSiO4", "defect": "Al on a site of Si paired with an interstitial H", "symbol": "Al_Si–H_i", "method": "Plane-wave PAW DFT, in a supercell of 180 sites with one k-point away from Γ, Gaussian smearing of 0.01 eV and no symmetry, at 0 K and without vibrations, dispersion or spin–orbit coupling. Each charge starts from its own lowest site, structure and spin, which a search of many sites, rebonded shapes and random moves had found in r²SCAN and HSE06, without strain and with an older build. HSE06 relaxed the atoms to 0.005 eV/Å without strain, and to 0.01 at each strain of the series. DD-r²SCAN, r²SCAN and HSEsol each moved the atoms again, without strain. Each method has its own lattice and elastic constants, and its cutoff's middle is 510 eV in HSE06, 570 eV in DD-r²SCAN, 570 eV in r²SCAN and 570 eV in HSEsol. DD-r²SCAN is a dielectric-dependent global hybrid on r²SCAN, whose 26.9% of exact exchange is the inverse of r²SCAN's optical permittivity. Each relaxed cell was searched for lower electronic states, with an open shell's net spin held. A strained one starts from the unstrained structure and magnetic order, so another form may come lower under strain. Dipoles come from the stress less the perfect supercell's, averaged over the defect's own symmetry. Charged formation energies have Kumagai and Oba's correction, with r²SCAN's static permittivity and its slope in the strain. Their dipoles take the band edge's own slope, in place of the program's estimated offset.", "known_error": "Against measurements, and as a share of their mean size, HSE06 missed the volumes of 12 dopants in Si, Ge, GaAs and diamond by 20% on average, the pressure shifts of 16 levels in Si, Ge, GaAs and InP by 19%, and the traceless dipoles of 6 defects in Si and diamond by 26%, with every clear sign right. Most of those levels' shifts are largely the band's own. No other host was checked, and so no oxide or nitride.", "definitions": "Strain and stress are positive in tension. The conventional cell's a lies along x and its b in the plane of x and y, and tensors are listed as xx, yy, zz, yz, xz and xy. The elastic dipole is minus the formation energy's slope in the strain, with the atoms' chemical potentials fixed. The relaxation volume is that energy's slope in the pressure, where 1 Å³ is 6.24 meV/GPa. It's the crystal's change of volume at a fixed number of sites. An atom's listed neighbours are only its nearest, and may leave out bonds that are over about a tenth longer. A charged defect's values depend on where its electrons go, and have the Fermi level tied to the valence band's top unless they name the conduction band. Where a strain splits either edge, dipoles and slopes take its mean, while the series takes the highest valence state and the lowest conduction one. Under biaxial strain the crystal is a film on the named plane with a free face, and under uniaxial stress a bar along the named direction with free sides, both by linear elasticity. Slopes are for the printed orientation under each equivalent plane or direction. The series takes at each sign the one that lowers the energy most, as if the defect could turn. Each charge is oriented and turned by itself, so the difference of two charges' printed slopes needn't be a level's. The values hold only for the printed form and its copies under the host's symmetry. Any form on an unlike site or along an unlike bond wasn't strained, though it can lie close in energy and have slopes of the other sign.", "notes": ["At the charge -2: In the search this pair lay above its separated parts at every Fermi level, so it isn't bound, and would last only while they can't move.", "All the methods share a supercell and k-point that needn't have the host's symmetry. Where an unpaired electron has nearly equal orbitals to choose from, that can pick one or turn the dipole.", "r²SCAN has no value for the charge +1, since its spin was shared out differently."], "host_crystal": {"space_group": "I4_1/amd", "a_b_c_Å": {"HSE06": [6.591, 6.591, 5.958], "DD-r²SCAN": [6.552, 6.552, 5.937], "r²SCAN": [6.581, 6.581, 5.971], "HSEsol": [6.547, 6.547, 5.927]}, "volume_per_atom_Å3": {"HSE06": 10.78, "DD-r²SCAN": 10.62, "r²SCAN": 10.78, "HSEsol": 10.58}, "bulk_modulus_GPa": {"HSE06": 231, "DD-r²SCAN": 248, "r²SCAN": 235, "HSEsol": 244}, "elastic_constants_in_HSE06_GPa": {"C11": 438, "C12": 66, "C13": 155, "C33": 507, "C44": 116, "C66": 53}, "band_gap_eV": {"HSE06": 7.24, "DD-r²SCAN": 8.67, "r²SCAN": 5.99, "HSEsol": 7.25}, "gap_under_pressure_meV_per_GPa": {"HSE06": 24.6, "DD-r²SCAN": 24.3, "r²SCAN": 24.8, "HSEsol": 22.5}, "dipole_to_add_per_unit_charge_for_the_conduction_band_in_HSE06_eV": [5.8, 5.8, 5.3, 0.0, 0.0, 0.0]}, "states": [{"charge": 1, "net_spin_μB": 1, "structure_in_HSE06": {"point_group_within_0.04_Å": "1", "in_words": "One Al has 4 O at 1.68 to 1.80 Å, and lies 0.21 Å from a site of Si, which in the perfect crystal has 4 neighbours at a mean 1.62 Å. One H lies between the sites, with 1 O at 0.98 Å. The largest moments, in μB, are 0.77 on O.", "nearest_atoms_Å": ["H -0.73 0.71 0.47", "Al 0.73 -0.71 -0.47", "O -0.67 -0.26 0.54", "O 1.87 -0.59 0.75", "O 0.57 -1.84 -1.71", "O 0.70 0.69 -1.60"]}, "Bader_charges_and_volumes_in_HSE06": "Al +2.56 e and 3.5 Å³; H +0.63 e and 1.4 Å³; the perfect host's Hf +2.85 e and 9.4 Å³; the perfect host's O -1.54 e and 13.1 Å³; the perfect host's Si +3.30 e and 2.8 Å³", "elastic_dipole_eV": {"HSE06": [7.6, 7.8, 13.1, 1.2, 2.4, 0.7], "DD-r²SCAN": [7.9, 9.0, 13.5, 1.6, 2.4, 0.7], "HSEsol": [7.5, 7.6, 12.8, 1.3, 2.6, 0.9]}, "relaxation_volume_Å3": {"HSE06": 6.2, "DD-r²SCAN": 6.2, "HSEsol": 5.7}, "relaxation_volume_with_the_Fermi_level_at_the_conduction_band_Å3": {"HSE06": 10.1, "DD-r²SCAN": 10.1, "HSEsol": 9.3}, "slopes_of_the_formation_energy": {"meV_per_%_of_biaxial_strain": {"(0 0 1)": {"HSE06": -75, "DD-r²SCAN": -87, "HSEsol": -72}}, "meV_per_%_of_strain_under_uniaxial_stress": {"[1 0 0]": {"HSE06": -34, "DD-r²SCAN": -35, "HSEsol": -34}, "[0 1 0]": {"HSE06": -37, "DD-r²SCAN": -47, "HSEsol": -35}}}}, {"charge": 0, "net_spin_μB": 0, "structure_in_HSE06": {"point_group_within_0.1_Å": "1", "in_words": "One Al has 4 O at 1.70 to 1.80 Å, and lies on a site of Si, which in the perfect crystal has 4 neighbours at a mean 1.62 Å. One H lies between the sites, with 1 O at 0.98 Å.", "nearest_atoms_Å": ["H -0.74 0.64 0.51", "Al 0.74 -0.64 -0.51", "O -0.66 -0.33 0.59", "O 1.87 -0.65 0.77", "O 0.60 -1.90 -1.64", "O 0.68 0.63 -1.65"]}, "Bader_charges_and_volumes_in_HSE06": "Al +2.56 e and 3.4 Å³; H +0.62 e and 1.4 Å³", "elastic_dipole_eV": {"HSE06": [9.9, 4.0, 12.4, 0.5, 1.3, 0.4], "DD-r²SCAN": [10.3, 4.4, 12.7, 0.6, 1.3, 0.4], "r²SCAN": [10.0, 4.2, 12.2, 0.6, 1.3, 0.4], "HSEsol": [9.7, 4.1, 12.2, 0.7, 1.3, 0.4]}, "relaxation_volume_Å3": {"HSE06": 5.6, "DD-r²SCAN": 5.5, "r²SCAN": 5.6, "HSEsol": 5.3}, "slopes_of_the_formation_energy": {"meV_per_%_of_biaxial_strain": {"(0 0 1)": {"HSE06": -63, "DD-r²SCAN": -70, "r²SCAN": -66, "HSEsol": -63}}, "meV_per_%_of_strain_under_uniaxial_stress": {"[1 0 0]": {"HSE06": -61, "DD-r²SCAN": -64, "r²SCAN": -62, "HSEsol": -60}, "[0 1 0]": {"HSE06": 1, "DD-r²SCAN": -2, "r²SCAN": -1, "HSEsol": 0}}}}, {"charge": -2, "net_spin_μB": 0, "structure_in_HSE06": {"point_group_within_0.1_Å": "m", "in_words": "One Al has 1 H at 1.74 Å and 4 O at 1.75 to 1.79 Å, and lies on a site of Si, which in the perfect crystal has 4 neighbours at a mean 1.62 Å. One H lies between the sites, with 1 Si at 1.50 Å and 1 Al at 1.74 Å.", "nearest_atoms_Å": ["H 0.00 0.80 0.35", "Al 0.00 -0.80 -0.35", "Si 0.00 2.14 1.03", "O 0.00 0.33 -1.69", "O 1.27 -1.05 0.82", "O -1.27 -1.05 0.82", "O 0.00 -2.14 -1.53"]}, "Bader_charges_and_volumes_in_HSE06": "Al +2.56 e and 3.3 Å³; H -0.76 e and 6.0 Å³", "elastic_dipole_eV": {"HSE06": [10.8, 8.4, 25.7, -5.5, 0.0, 0.0], "DD-r²SCAN": [11.0, 8.5, 26.4, -5.7, 0.0, 0.0], "r²SCAN": [10.7, 8.5, 25.6, -5.6, 0.0, 0.0], "HSEsol": [10.5, 8.4, 25.6, -5.4, 0.0, 0.0]}, "relaxation_volume_Å3": {"HSE06": 9.1, "DD-r²SCAN": 8.7, "r²SCAN": 9.0, "HSEsol": 8.6}, "relaxation_volume_with_the_Fermi_level_at_the_conduction_band_Å3": {"HSE06": 1.2, "DD-r²SCAN": 1.0, "r²SCAN": 1.1, "HSEsol": 1.4}, "slopes_of_the_formation_energy": {"meV_per_%_of_biaxial_strain": {"(0 0 1)": {"HSE06": -34, "DD-r²SCAN": -33, "r²SCAN": -33, "HSEsol": -32}}, "meV_per_%_of_strain_under_uniaxial_stress": {"[1 0 0]": {"HSE06": -29, "DD-r²SCAN": -29, "r²SCAN": -27, "HSEsol": -26}, "[0 1 0]": {"HSE06": -4, "DD-r²SCAN": -3, "r²SCAN": -4, "HSEsol": -4}}}}], "levels": [{"transition": "(+1/0)", "above_the_valence_band_eV": {"HSE06": 0.27, "DD-r²SCAN": 1.04, "HSEsol": 0.21}, "growth_of_its_distance_from_the_valence_band_meV_per_GPa": {"HSE06": -3, "DD-r²SCAN": -4, "HSEsol": -2}, "growth_of_its_distance_from_the_conduction_band_meV_per_GPa": {"HSE06": 28, "DD-r²SCAN": 28, "HSEsol": 25}}, {"transition": "(0/-2)", "above_the_valence_band_eV": {"HSE06": 5.31, "DD-r²SCAN": 6.13, "r²SCAN": 4.39, "HSEsol": 5.37}, "growth_of_its_distance_from_the_valence_band_meV_per_GPa": {"HSE06": 11, "DD-r²SCAN": 10, "r²SCAN": 11, "HSEsol": 10}, "growth_of_its_distance_from_the_conduction_band_meV_per_GPa": {"HSE06": 14, "DD-r²SCAN": 14, "r²SCAN": 14, "HSEsol": 12}}], "agreement_of_the_methods": "Each of the defect's volumes and slopes has 3 to 4 methods. Of the 16 that aren't close to zero, they agree on every sign, and their range is a median 9% of the largest size. They agree on the order of the charges' volumes.", "series_in_HSE06": {"hydrostatic_pressure": {"volume_change_%": [-1.5, 0.0, 1.5], "pressure_GPa": [3.61, 0.0, -3.33], "band_gap_eV": [7.323, 7.238, 7.152], "charge_+1": {"change_in_formation_energy_meV": [134, 0, -131], "the_same_at_the_conduction_band_meV": [218, 0, -218], "mean_distance_from_Al_to_its_4_nearest_O_Å": [1.728, 1.735, 1.742], "mean_distance_from_H_to_its_1_nearest_O_Å": [0.98, 0.979, 0.978]}, "charge_0": {"change_in_formation_energy_meV": [123, 0, -121], "mean_distance_from_Al_to_its_4_nearest_O_Å": [1.72, 1.728, 1.736], "mean_distance_from_H_to_its_1_nearest_O_Å": [0.98, 0.979, 0.978]}, "charge_-2": {"change_in_formation_energy_meV": [194, 0, -200], "mean_distance_from_Al_to_its_1_nearest_H_Å": [1.733, 1.743, 1.753], "mean_distance_from_H_to_its_1_nearest_Si_Å": [1.501, 1.505, 1.509]}, "(+1/0)_above_the_valence_band_eV": [0.261, 0.272, 0.282], "(0/-2)_above_the_valence_band_eV": [5.341, 5.305, 5.266]}, "biaxial_strain_on_(0 0 1)": {"strain_%": [-2.0, -1.0, 0.0, 1.0, 2.0], "stress_GPa": [-9.11, -4.33, 0.0, 3.88, 7.31], "volume_change_per_unit_strain": 1.39, "band_gap_eV": [7.374, 7.32, 7.238, 7.15, 7.062], "rise_of_the_valence_top_beyond_its_mean_slope_meV": [-2, 1, 0, 5, 11], "charge_+1": {"change_in_formation_energy_meV": [158, 79, 0, -64, -119], "the_same_at_the_conduction_band_meV": [294, 160, 0, -153, -295], "mean_distance_from_Al_to_its_4_nearest_O_Å": [1.727, 1.731, 1.735, 1.738, 1.741], "mean_distance_from_H_to_its_1_nearest_O_Å": [0.983, 0.98, 0.979, 0.977, 0.976]}, "charge_0": {"change_in_formation_energy_meV": [139, 67, 0, -59, -110], "mean_distance_from_Al_to_its_4_nearest_O_Å": [1.719, 1.724, 1.728, 1.732, 1.735], "mean_distance_from_H_to_its_1_nearest_O_Å": [0.982, 0.981, 0.979, 0.978, 0.977]}, "charge_-2": {"change_in_formation_energy_meV": [74, 34, 0, -45, -92], "mean_distance_from_Al_to_its_1_nearest_H_Å": [1.725, 1.728, 1.743, 1.759, 1.777], "mean_distance_from_H_to_its_1_nearest_Si_Å": [1.5, 1.5, 1.505, 1.51, 1.515]}, "(+1/0)_above_the_valence_band_eV": [0.253, 0.26, 0.272, 0.278, 0.281], "(0/-2)_above_the_valence_band_eV": [5.272, 5.289, 5.305, 5.312, 5.314]}, "uniaxial_stress_along_[1 0 0]_unless_another_is_named": {"strain_%": [-1.0, 0.0, 1.0], "stress_GPa": [-4.05, 0.0, 3.74], "volume_change_per_unit_strain": 0.66, "band_gap_eV": [7.277, 7.238, 7.197], "charge_+1": {"direction": ["[1 0 0]", null, "[0 1 0]"], "change_in_formation_energy_meV": [34, 0, -34], "the_same_at_the_conduction_band_meV": [73, 0, -75], "mean_distance_from_Al_to_its_4_nearest_O_Å": [1.734, 1.735, 1.737], "mean_distance_from_H_to_its_1_nearest_O_Å": [0.979, 0.979, 0.978]}, "charge_0": {"direction": ["[0 1 0]", null, "[1 0 0]"], "change_in_formation_energy_meV": [0, 0, -60], "mean_distance_from_Al_to_its_4_nearest_O_Å": [1.726, 1.728, 1.73], "mean_distance_from_H_to_its_1_nearest_O_Å": [0.98, 0.979, 0.979]}, "charge_-2": {"direction": ["[0 1 0]", null, "[1 0 0]"], "change_in_formation_energy_meV": [5, 0, -34], "mean_distance_from_Al_to_its_1_nearest_H_Å": [1.724, 1.743, 1.739], "mean_distance_from_H_to_its_1_nearest_Si_Å": [1.499, 1.505, 1.504]}, "(+1/0)_above_the_valence_band_eV": [0.238, 0.272, 0.246], "(0/-2)_above_the_valence_band_eV": [5.308, 5.305, 5.318]}}, "run_times": ["HSE06 relaxation and search for lower states of the perfect supercell, in the DFT code (180 atoms): 38 s on one H200.", "HSE06 relaxation and search for lower states, in the DFT code, 3 runs (181 atoms): 42 to 60 s each on one H100.", "HSE06 relaxations and searches for lower states under strain of the perfect supercell, in the DFT code, 4 runs (180 atoms): 69 to 143 s each on one H200.", "HSE06 relaxations and searches for lower states under strain, in the DFT code, 3 runs (181 atoms): 283 to 335 s each on one H100.", "DD-r²SCAN relaxation and search for lower states of the perfect supercell, in the DFT code (180 atoms): 55 s on one H200.", "DD-r²SCAN relaxation and search for lower states, in the DFT code, 3 runs (181 atoms): 62 to 76 s each on one H100.", "r²SCAN relaxation and search for lower states of the perfect supercell, in the DFT code (180 atoms): 201 s on 16 vCPUs (AMD EPYC).", "r²SCAN relaxation and search for lower states, in the DFT code, 3 runs (181 atoms): 261 to 878 s each on 16 vCPUs (AMD EPYC 9755, Intel Xeon Platinum 8488C).", "HSEsol relaxation and search for lower states of the perfect supercell, in the DFT code (180 atoms): 69 s on one H100.", "HSEsol relaxation and search for lower states, in the DFT code, 3 runs (181 atoms): 59 to 76 s each on one H100."]}